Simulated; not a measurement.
{"reaction": "Al(CH3CH(CH3)O)(CH3)2 + AlH3 → AlH(CH3)2 + AlH2(CH3CH(CH3)O)", "what": "Exchange of ligands in the gas: CH3CH(CH3)O on Al changes places with H on the Al of AlH3.", "abbreviations": {"CH3CH(CH3)O": "isopropoxide"}, "about": "One reaction of two uncharged molecules in the gas. The first is a precursor for atomic layer or chemical vapour deposition, a fragment of one or the product of its earlier exchanges, and the other a co-reactant, etchant, by-product or radical that it may meet. Such reactions run where doses overlap, and are only analogues of those on a surface. The reaction was listed by rule, so the same pair may react faster in another way, and its molecules may never have been made. Each is taken as a monomer, though some, such as BH3 and many of Al's, dimerise. Formulas show which atoms are joined, and no multiple bonds.", "method": {"program": "PySCF 2.15.1, in Gaussian basis sets with density fitting. Elements beyond Kr have scalar-relativistic core potentials, and lighter ones no relativity.", "search": "The learned potential OrbMol-v2 searched each molecule's shapes, conformers and spins. It sought the path from random guesses with the bonds half made, and by drawing the free molecules together, and followed each saddle down on both sides. Isomers of one complex are taken to interconvert freely.", "structures": "The lowest few forms of each molecule and the lowest path's saddles were relaxed in ωB97X-D3(BJ), in def2-TZVP with def2-SVP on C and H. So were that path's intermediates, and the reactants' complex and the deepest one where the potential binds them by over 34 kJ/mol, in one whole spin. That functional also gave the harmonic vibrations (by finite differences), the dipoles, the Mayer bond orders and the Hirshfeld charges, whose free atoms are spherical, spin-restricted Hartree–Fock ones.", "energies": "Single points on those structures in def2-TZVPD, with no counterpoise correction. ωB97M-V is the main method, and each molecule has the spin that is lowest in it. Open shells are unrestricted, and so is a singlet saddle, pair's complex or molecule with a partly filled d shell, where ωB97X-D3(BJ) finds that lower. Those states were tested for stability only in that functional, from which the others start. The d⁰ molecules of Cr, Ru and Os were tested too, unless a doubt says otherwise, but are taken as open shells only where all four functionals prefer that by 8 kJ/mol or more, since exact exchange favours it. Other singlet molecules are restricted and untested. r²SCAN has no exact exchange, and usually puts barriers too low. Spin–orbit coupling is left out, but for the levels of free O, OH and halogen atoms, which are from separate first-order PBE0 runs in our DFT code.", "CCSD(T)": "On restricted Hartree–Fock orbitals with a frozen core, in def2-TZVPP, plus MP2's change on going to def2-QZVPP. It isn't extrapolated to a complete basis. Transition metals' outer s and p shells, and the d shells of Ga to Br and In to I, are correlated in these valence bases with no counterpoise correction, which overbinds their saddles and complexes (by up to 26 kJ/mol, or 39%, in a few tests in MP2).", "thermal_terms": "Ideal gases at 1 bar, of rigid rotors with unscaled harmonic vibrations, each in one conformer. The entropy of modes under about 100 cm⁻¹ is damped by Grimme's formula. All the methods share these terms.", "rates": "Transition-state theory from the free reactants over each saddle, with Eckart's tunnelling. That is in series with their meeting, as hard spheres 5 Å across, and with the products' parting, by detailed balance with such a meeting (or for a single product, with its falling apart at kT/h). They're forward rates, in the limit of high pressure, with any complex in a steady state. An error of 10 kJ/mol changes one eightfold at 300 °C. The shared entropies' error can be tenfold too, and isn't in the spread."}, "known_errors": ["Against measurements on small molecules, ωB97M-V missed three of our five marks. Its reaction enthalpies are off by 7 kJ/mol on average (8%) in 27 cases with no transition metal, which passed, and by 20 (24%) in 14 with one, which missed. Its 16 rates of abstraction are off threefold on average, which passed. Its 12 other rates are off twentyfold, and their changes between like cases by 106%, which missed. The worst are its only two of transition metals: Ti(NMe2)4 with NH3 is ten million times too slow, for no known reason, and Fe(CO)4 with H2, which changes spin, 20,000 times too fast. Its 20 activation energies are off by 7 kJ/mol (42%), which missed. In that order CCSD(T), which lacks that Ti case, is off by 6%, 16%, elevenfold, eightfold and 21%. Four more cases have no calculated rate. Nearly all the rates are of silanes and germanes, and none is of Mo, W, Ru, Rh or Ir, nor of an exchange between centres, a silylation, an addition to an oxo or a transfer of O.", "In 47 random cases with a rate, most of them small, a separate search from other random starts gave one over ten times higher in 1 (2%), by 300,000 times, and over ten times lower in 2.", "DFT refines only the potential's lowest saddle for a stage, unless that fails. "], "molecules": {"Al(CH3CH(CH3)O)(CH3)2": {"spin": "singlet", "reacting_bonds": ["Al–O 1.70 Å, order 1.14"], "charges_e": ["Al +0.61"], "dipole_D": 0.99, "symmetry_number": 1}, "AlH3": {"spin": "singlet", "reacting_bonds": ["Al–H 1.59 Å, order 0.95"], "charges_e": ["Al +0.49"], "dipole_D": 0.0, "symmetry_number": 6}, "AlH(CH3)2": {"spin": "singlet", "reacting_bonds": ["Al–H 1.59 Å, order 0.94"], "charges_e": ["Al +0.55"], "dipole_D": 0.75, "symmetry_number": 2}, "AlH2(CH3CH(CH3)O)": {"spin": "singlet", "reacting_bonds": ["Al–O 1.69 Å, order 1.18"], "charges_e": ["Al +0.55"], "dipole_D": 1.07, "symmetry_number": 1}}, "reaction_enthalpy_at_298_K_kJ_mol": {"ωB97M-V": 3.4, "PW6B95-D3(BJ)": 2.4, "PBE0-D3(BJ)": 2.8, "r²SCAN-D4": 2.6, "CCSD(T)": 3.6, "range": "1.2 kJ/mol, of values near zero", "signs": "agree"}, "of_which_zero_point_kJ_mol": 2.3, "reaction_entropy_at_298_K_J_mol_K": 15.8, "ωB97M-V_reaction_free_energy_at_1_bar_kJ_mol": {"100 °C": -2.9, "200 °C": -5.1, "300 °C": -7.3, "400 °C": -9.6}, "paths": [{"whole_spin": "singlet", "tries": 88, "path": "The lowest found. A lower one may exist.", "stages": [{"no_barrier": "On the potential the free reactants can fall together into an intermediate with both the old and the new bonds with no barrier. ωB97X-D3(BJ) single points at 25 places on that approach, from +3 to -221 kJ/mol over those molecules in their lowest spins, show none over 4 kJ/mol, though one between two of them wouldn't show, and that functional and basis tend to bind more than ωB97M-V does."}, {"no_barrier": "On the potential the free products can fall together into an intermediate with both the old and the new bonds with no barrier. ωB97X-D3(BJ) single points at 25 places on that approach, from +3 to -226 kJ/mol over those molecules in their lowest spins, show none over 4 kJ/mol, though one between two of them wouldn't show, and that functional and basis tend to bind more than ωB97M-V does."}], "lowest_complexes_found": [{"what": "an intermediate with both the old and the new bonds", "enthalpy_over_the_free_reactants_at_298_K_kJ_mol": {"ωB97M-V": -188.3, "PW6B95-D3(BJ)": -194.8, "PBE0-D3(BJ)": -195.5, "r²SCAN-D4": -198.4, "range": "10.1 kJ/mol, 5% of their mean size", "signs": "agree"}, "entropy_at_298_K_J_mol_K": -173.7, "parting": ["Al–O 1.85 Å, order 0.62", "Al–H 1.73 Å, order 0.51"], "forming": ["Al–H 1.77 Å, order 0.43", "Al–O 1.83 Å, order 0.66"], "other_bonds_between_the_two": ["Al–Al 2.68 Å, order 0.19"], "charge_on_the_first_reactants_atoms_e": 0.08}, {"what": "the reactants' complex", "enthalpy_over_the_free_reactants_at_298_K_kJ_mol": {"ωB97M-V": -102.1, "PW6B95-D3(BJ)": -112.5, "PBE0-D3(BJ)": -115.2, "r²SCAN-D4": -117.8, "range": "15.7 kJ/mol, 14% of their mean size", "signs": "agree"}, "entropy_at_298_K_J_mol_K": -177.1, "parting": ["Al–O 1.70 Å, order 1.16", "Al–H 1.72 Å, order 0.49"], "forming": ["Al–H 1.74 Å, order 0.43", "Al–O 3.60 Å, order 0.00"], "other_bonds_between_the_two": ["Al–Al 2.57 Å, order 0.29", "C–Al 2.11 Å, order 0.64"], "charge_on_the_first_reactants_atoms_e": 0.07}]}], "rates": {"no_saddle": "The methods enter only by the reaction's free energy, so their agreement says nothing of the rate's error.", "°C": [100, 200, 300, 400], "log10_rate_constant_cm3_per_molecule_and_s": {"ωB97M-V": [-9.5, -9.4, -9.4, -9.3], "PW6B95-D3(BJ)": [-9.5, -9.4, -9.3, -9.3], "PBE0-D3(BJ)": [-9.5, -9.4, -9.3, -9.3], "r²SCAN-D4": [-9.5, -9.4, -9.3, -9.3], "CCSD(T)": [-9.5, -9.4, -9.4, -9.3], "range": [0.0, 0.0, 0.1, 0.0]}, "ωB97M-V_log10_chance_per_collision": [-0.2, -0.1, -0.1, -0.1], "ωB97M-V_limited_at_300_°C_by": "the reactants' meeting, so this is only a ceiling, and the need to line up can make the real rate far lower"}, "doubts": ["Some of these results are doubtful; see the notes after them."], "notes_on_the_results": {"doubts": ["At 100 °C and 1 bar a complex's free energy in ωB97M-V is 121 kJ/mol under both the free reactants' and the products'. So once collisions have cooled it the pair can be held there, and the products may come far more slowly than this rate, which counts only free reactants."]}, "run_times": ["search over shapes, conformers and spins, with the learned potential OrbMol-v2, 4 runs (4 to 20 atoms): 13 to 70 s each on 4 vCPUs (AMD EPYC, Intel Xeon).", "ωB97X-D3(BJ) relaxations and vibrations, and single points in four functionals, in PySCF, 2 runs (14 to 20 atoms): 294 to 726 s each on 8 vCPUs (AMD EPYC).", "ωB97X-D3(BJ) relaxations and vibrations, and single points in four functionals, in PySCF, 2 runs (4 to 10 atoms): 15 to 106 s each on 4 vCPUs (AMD EPYC).", "search for a reaction's path, with the learned potential OrbMol-v2 (24 atoms): 371 s on 16 vCPUs (Intel Xeon).", "ωB97X-D3(BJ) single points along a path, in PySCF, 2 runs (24 atoms): 487 to 490 s each on 8 vCPUs (AMD EPYC).", "ωB97X-D3(BJ) relaxation of a complex, its vibrations, and single points in four functionals, in PySCF, 2 runs (24 atoms): 1,483 to 2,323 s each on 8 vCPUs (AMD EPYC).", "CCSD(T) in a triple-zeta basis, and MP2 in that and a quadruple-zeta one, in PySCF (20 atoms): 2,099 s on 16 vCPUs (Intel Xeon).", "CCSD(T) in a triple-zeta basis, and MP2 in that and a quadruple-zeta one, in PySCF, 2 runs (4 to 10 atoms): 7 to 158 s each on 4 vCPUs (AMD EPYC).", "CCSD(T) in a triple-zeta basis, and MP2 in that and a quadruple-zeta one, in PySCF (14 atoms): 647 s on 8 vCPUs (Intel Xeon)."]}